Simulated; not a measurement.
{"property": "local vibrational modes of a defect", "host": "monoclinic ZrO₂", "formula": "ZrO2", "defect": "an interstitial O", "symbol": "O_i", "charge": "+2", "space_group_of_the_host": "P2_1/c", "series": ["Local modes of an interstitial atom in monoclinic ZrO₂", "Local modes of O_i in monoclinic ZrO₂, by charge", "Local modes of O_i(+2) across hosts"], "method": "Every value is calculated by DFT, and not measured, in the plane-wave PAW program VASP 6.6.1, and is in the meta-GGA r²SCAN unless it's under another method's name. The cell has 72 sites, on the lattice of r²SCAN in our DFT code, with one mean-value k-point, a cutoff of 500 eV and the PAW files O_GW_new and Zr_sv_GW. Its charge has a uniform background, and its forces no correction for that. Each run began with a rough one in PBEsol, from neutral atoms, whose mismatch in charge can set off a BRMIX warning there. The form and spin that it starts from were the lowest at this charge in HSE06, in a search of many sites, shapes and spins in our DFT code, on an earlier build, in which this charge is stable for some Fermi levels. That leaves out states whose carrier spreads into the host's bands. Such a search misses a lower form in about 4% of cases. r²SCAN relaxed that start, and moved the light atom (O#1) by ±0.02 Å along three axes. The other force constants began as the perfect supercell's in r²SCAN, with guessed springs for new bonds. Those that a local mode needs were then calculated, by further moves along it, until at least 95% of it lay along calculated moves. That analysis is by our own code. To compare methods, the screened hybrid HSE06 and the GGAs PBEsol and RPBE were each set to relax the defect in that cell, and to move it there along the highest of those modes, up to three (only the highest of a degenerate set), allowing for a small change in their shape. All keep that one lattice. Each method's own would change its values. There is no dispersion term, spin–orbit coupling, temperature or zero-point expansion of the lattice.", "lab_check": "For modes of heavier atoms, r²SCAN passed a check against 45 measured lines in semiconductors, with none in an oxide. It found no mode for one. Its harmonic values of the rest were 2.0% off on average and 9% at worst, and its changes between defects in one host were 8% off, with the right sign in 269 of the 270 that were over 3%. HSE06 was about 2% off, and PBEsol and RPBE 3 to 4% too low. Over both H and heavier atoms, 45 isotope shifts were 4.6% off. Most of the measured lines were read in abstracts, reviews and tables, and no mode in a gap of the host's bands was among them.", "known_error": "In 95 defects in oxides, nitrides and other crystals with wide gaps, a cell of about twice this size changed local modes by 0.5% on average and 2.6% at most, but for one that relaxed otherwise. A 2×2×2 k-mesh changed those of about 120 defects by 0.2% on average and 3% at most. Harder PAW files at 950 eV changed 115 defects' modes by 0.5% on average and 7% at most. Moving every atom changed three defects' by at most 0.2%. A mode near a band's edge can count as local in one cell and not in another, and one can be missed if it's weakly localised, above all in a gap, or if it lies mostly on a displaced neighbour. Under 1,000 cm⁻¹ HSE06's values, which come from its forces, are now and then rough. ", "definitions": "A local mode here lies outside the perfect crystal's phonon bands (over 1% above their top, or in a gap and 2.5% clear of them), and has at least 30% of its kinetic energy on the light atoms and their neighbours. The defect's other atoms may have modes of their own, which are given apart, and only where they were calculated and lie over 2% above the bands. The point group is that of the atoms within about 3 Å of the defect, to 0.05 Å. Modes that it makes degenerate are given as one, at their mean, since the cell's shape and its k-points can split them, and can lower the point group too. Wavenumbers are harmonic unless they're called anharmonic, and are for each element's commonest isotope. Whether a mode shows in infrared absorption or Raman scattering isn't calculated. A light atom's force constants and own wavenumbers are with every other atom held, along its three principal axes, and aren't lines of a spectrum. Its quartiles are those of the wavenumbers among which its kinetic energy along that axis is shared once all atoms move. Inside the host's bands these are rough, since they rest mostly on the perfect crystal's force constants, and are no sharp lines. A small v is a vacancy.", "structure_in_r²SCAN": {"shape": "One O lies between the sites, with 2 O at 1.46 to 1.49 Å and 2 Zr at 2.28 to 2.61 Å.", "point_group": "C1", "atoms_Å": {"O#1": "0.000 0.000 0.000", "O#2": "0.330 -1.352 -0.434", "O#3": "-0.064 0.895 -1.190", "Zr#4": "1.964 0.035 -1.158", "Zr#5": "-1.671 0.401 1.969"}, "largest_force_left_eV/Å": 0.007}, "electrons_in_r²SCAN": {"net_spin_μB": 0, "least_gap_within_one_spin_at_the_k_point_eV": 3.06, "energies_of_other_net_spins_above_it_unrelaxed_eV": {"2 μB": 3.02}}, "top_of_the_host's_phonon_bands_in_r²SCAN": "806 cm⁻¹, from the force constants of a perfect cell of 144 sites. Those lack the long-range field of the longest longitudinal optical waves, which may lie higher, or in a gap. Without that field a gap among the optical bands can also close, and a mode in it then isn't listed.", "local_modes": [{"r²SCAN_wavenumber_cm⁻¹": 840, "degeneracy": 1, "lies": "4% above the host's phonon bands, but so near them that the longest longitudinal optical waves, which the cell lacks, may reach it", "shares_of_its_kinetic_energy": {"O#1": 0.5, "O#2": 0.29, "O#3": 0.17}, "moves_for_a_longest_of_1": {"O#1": "-0.20 0.43 0.88", "O#2": "-0.02 -0.65 -0.42", "O#3": "-0.05 0.09 -0.58"}, "changes_of_bonds_with_those_moves": {"O#1–O#2": 1.43, "O#1–O#3": 0.96, "O#1–Zr#4": 0.64, "O#1–Zr#5": -0.86}, "isotopes_in_r²SCAN": [{"change": "¹⁸O in place of ¹⁶O at O#1", "wavenumber_cm⁻¹": 817, "shift_cm⁻¹": -23.0}], "by_method_cm⁻¹": {"r²SCAN": 840, "HSE06": 954, "PBEsol": 818, "RPBE": 788}, "methods'_range_as_%_of_their_mean": 19.5}], "light_atoms_in_r²SCAN": [{"atom": "O#1", "neighbours_Å": {"O#2": 1.458, "O#3": 1.49, "Zr#4": 2.281, "Zr#5": 2.613}, "principal_axes": [{"axis": "-0.24 0.34 0.91", "force_constant_eV/Å²": 24.3, "own_wavenumber_cm⁻¹": 642, "quartiles_cm⁻¹": [280, 770, 840]}, {"axis": "0.04 0.94 -0.34", "force_constant_eV/Å²": 14.8, "own_wavenumber_cm⁻¹": 501, "quartiles_cm⁻¹": [340, 480, 620]}, {"axis": "0.97 0.04 0.24", "force_constant_eV/Å²": 6.9, "own_wavenumber_cm⁻¹": 343, "quartiles_cm⁻¹": [270, 330, 410]}]}], "bonds_by_method_Å": {"mean from O#1 to O#2 and O#3": {"r²SCAN": 1.474, "HSE06": 1.431, "PBEsol": 1.48, "RPBE": 1.497}}, "host_crystal": {"primitive_cell_Å": ["5.1534 0.0000 -0.0098", "0.0000 5.2249 0.0000", "-0.8617 0.0000 5.2606"], "supercell_matrices": {"72 sites": [[-1, 1, 1], [-1, -1, 1], [1, 0, 2]]}}, "run_times": ["r²SCAN relaxation, force constants and local modes, in VASP, in the small cell (73 atoms): 1,731 s on 16 vCPUs (Intel Xeon).", "HSE06 relaxation and displacements, in VASP, in the small cell (73 atoms): 1,917 s on 32 vCPUs (Intel Xeon).", "PBEsol relaxation and displacements, in VASP, in the small cell (73 atoms): 782 s on 16 vCPUs (Intel Xeon).", "RPBE relaxation and displacements, in VASP, in the small cell (73 atoms): 604 s on 16 vCPUs (AMD EPYC).", "r²SCAN single point at another spin, in VASP, in the small cell (73 atoms): 322 s on 16 vCPUs (AMD EPYC)."]}